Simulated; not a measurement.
{"formula": "K4AtO5", "space_group": "I4", "property": "magnetic ground state among collinear orders", "method": {"name": "r²SCAN", "program": "dft", "known_error": "On insulators without a U in our tests, it told rightly whether a magnet has a net moment or is an antiferromagnet in 124 of 135, missed measured ordered moments by 0.4 μB on average, and gave an order to 9 of 22 that really have none."}, "notes": ["The moments are spins alone, and a site's is that within a sphere whose radius is about 0.4 of its atom's shortest bond.", "A label such as O2 counts that element's sites, in the structure's order.", "The values with spin–orbit coupling rest on a further run, with no atom moved and the spins started along c. All the others leave it out.", "Nearly all the compounds of At from which the hull is built are copies of like elements' compounds, so a missing competing phase is likelier than usual.", "Spin–orbit coupling, left out unless a result names it, is strong in At. In our r²SCAN tests it raised four astatides' formation energies by 0.2 eV per At atom, lowered KAtF₄'s by as much, and narrowed the astatides' gaps by up to 0.9 eV."], "caution": "Some of these results are doubtful; see the notes after them.", "values": {"magnetic_order": "antiferromagnetic", "kind_of_order_is_decided_in_this_method": false, "net_moment_μB_per_formula_unit": 0.0, "site_moments_μB": {"At": [0.04, -0.04], "O2": [0.2, -0.2]}, "with_spin_orbit": {"sizes_of_spin_moments_μB": {"O": {"from": 0.01, "to": 0.2}}}, "without_it_on_the_same_k_points": {"sizes_of_spin_moments_μB": {"O": {"from": 0.01, "to": 0.2}}}, "list_of_orders": [{"order": "the ground state's order (spins opposed in half of the O2–O2 pairs at 3.94 Å and half at 4.48 Å)", "energy_meV_per_magnetic_atom": -0.7}, {"order": "spins opposed in 3/4 of the O2–O2 pairs at 3.94 Å and 1/4 at 4.48 Å", "energy_meV_per_magnetic_atom": -0.4}, {"order": "spins opposed in half of the O2–O2 pairs at 3.94 Å and all at 4.48 Å", "energy_meV_per_magnetic_atom": -0.3}, {"order": "spins opposed in all of the O2–O2 pairs at 3.94 Å and none at 4.48 Å", "energy_meV_per_magnetic_atom": -0.2}, {"order": "parallel spins", "energy_meV_per_magnetic_atom": 0}]}, "structure": {"cell": {"a": 8.215, "c": 5.515}, "sites": [["K", "8c", 0.0922, 0.3008, 0], ["At", "2a", 0, 0, 0.4741], ["O", "2a", 0, 0, 0.1203], ["O", "8c", 0.0788, 0.2389, 0.5049]], "relaxed_in": "r²SCAN", "starting_structure": "a guess, made by putting other elements into another crystal's structure, with its cell estimated from like compounds, by learned potentials and a fit to DFT's volumes"}, "ground_state": {"method": "r²SCAN", "program": "dft", "energy_above_hull_meV_per_atom": 19}, "notes_on_the_results": {"notes": ["By their coarse meshes of k-points, the list's energies can be several meV off.", "The magnetic order is undecided, since the lowest states are too close to rank with confidence. One of them has a net moment of 1.0 μB per formula unit, and the values are for another. Spins are parallel out to 2.92 Å, and opposed in half of the O2–O2 pairs at 3.94 Å and in none at 4.13 Å.", "This is the lowest state found from 13 collinear starts. The list's distances and energies, per magnetic atom, are from rougher runs with fewer k-points, on the structure relaxed from parallel spins. With the full k-points, and relaxed only where that promised a gain, this state lies 0.7 meV per magnetic atom below parallel spins. Relaxing this order promised next to no gain, so its structure is the one to which the parallel start relaxed. The gap depends on the order: in r²SCAN and on the same k-points, another state, with a net moment of 1.0 μB per formula unit, has a gap that is 0.35 eV narrower. The list leaves out the state without moments, which lies at +48. The atoms that count as magnetic here are 4/5 of the O.", "Where a spin is spread over several atoms, as here, the gap in r²SCAN was typically about half of HSE06's in our tests."]}}